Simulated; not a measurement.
{"formula": "Ba2GeN2", "space_group": "Cmce", "property": "orbital make-up of the electronic states", "method": {"name": "r²SCAN, with Löwdin's projections of the states", "program": "our DFT code", "known_error": "In our tests on 61 crystals, our DFT code and VASP agreed within 0.05 eV on a centre and 1 point on a share nine times in ten, but another choice of orbitals often changes a share by 10 to 60% of itself, and typically moves a centre by 0.1 eV, or by 0.3 for an early metal's d and 0.7 for a metal's p."}, "notes": ["Our DFT code projects the states on free atoms' orbitals, made orthogonal by Löwdin's method, and our own script averages over energy, so counts and shares are approximate.", "A shell's centre is the mean energy of the middle 80% of its filled states, over all its element's atoms, and its marks are the means around their 10% and 90% points. Its count includes its share of the bonds, so a formally empty shell has one too.", "What a shell has below the lowest energy that is counted, as in the 2s bands of N, O and F, is left out, so its count can be short.", "Energies are from the Fermi level, and states are counted down to −12 eV, or −17 for Ba 5p and Ge 4s. A shell may have gaps between its marks, so its centre is a mean and needn't be a level. Weight in a distant band can pull a mark far out, and the centre too.", "Densities of states are of both spins, and are converged to about 5%, except beside narrow peaks and in dips. Those at the Fermi level are averaged over about 0.1 eV, so beside a steep edge they take in its tail.", "The rest of the states lies in shells that aren't named, such as most elements' outer s, or in no orbital, as between the atoms. Most metals' empty p shells aren't projected on, so their neighbours' counts and shares take in part of that weight.", "The empty d shell of Ba is projected on for the shares, and not for the counts.", "The d shell of Ba is wide enough to take in part of the neighbours' states, so its weight at the Fermi level can be too high.", "These states are calculated without spin–orbit coupling, which would split Ba 5p."], "caution": "The crystal's structure or ground state is in some doubt; see the notes after the results.", "structure": {"cell": {"a": 5.857, "b": 11.849, "c": 12.926}, "sites": [["Ba", "8f", 0, 0.0486, 0.1438], ["Ba", "8f", 0, 0.1453, 0.5628], ["Ge", "8f", 0, 0.2415, 0.3275], ["N", "8f", 0, 0.0876, 0.3596], ["N", "8f", 0, 0.164, 0.9416]], "relaxed_in": "r²SCAN", "starting_structure": "a guess, made by putting other elements into another crystal's structure, and relaxing or resizing it with learned potentials"}, "values": {"filled_shells": {"Ba 5p": {"electrons_per_atom": 5.9, "centre_eV": -13.07, "lower_mark_eV": -14.3, "upper_mark_eV": -12.2}, "Ge 4s": {"electrons_per_atom": 1.4, "centre_eV": -8.43, "lower_mark_eV": -15.6, "upper_mark_eV": -3.1}, "Ge 4p": {"electrons_per_atom": 2.0, "centre_eV": -2.99, "lower_mark_eV": -4.3, "upper_mark_eV": -1.0}, "N 2p": {"electrons_per_atom": 4.4, "centre_eV": -2.32, "lower_mark_eV": -4.4, "upper_mark_eV": -1.0}}, "states_at_the_fermi_level_per_eV_per_atom": 0.073, "mean_states_per_eV_per_atom_in_ranges_from_the_fermi_level": {"−1.5 to 0 eV": 0.42, "−0.3 to 0 eV": 0.12, "0 to 0.3 eV": 0.091, "0 to 1.5 eV": 0.17}, "shares_at_the_fermi_level_percent": {"N 2p": 41, "Ba 5d": 27, "Ge 4p": 19, "Ge 4s": 7, "the rest": 6}, "states_at_the_fermi_level_per_eV_per_atom_of_its_element": {"Ba 5d": 0.05, "Ge 4s": 0.025, "Ge 4p": 0.069, "N 2p": 0.075}}, "ground_state": {"method": "r²SCAN", "program": "our DFT code", "energy_above_hull_meV_per_atom": 38, "magnetic_order": "none"}, "notes_on_the_results": {"notes": ["Within 1.5 eV of the Fermi level the density of states, per eV and atom and averaged over about 0.1 eV, is highest (1.36) at the lower end of that range. Within 1.5 eV of the Fermi level it is lowest (0.066) at +0.05 eV.", "The remaining notes are on the crystal's structure and ground state.", "The ground state's bands, in r²SCAN, touch or overlap only slightly, and that functional can close a real gap."]}, "run_times": {"this_property": ["Our DFT code, r²SCAN single point with density of states, 2 runs (20 atoms, 147 k-points, 845-point k-mesh for the density of states): 58 to 60 s each on 16 vCPUs (AMD EPYC).", "Of these, the runs added for the analysis of the shells (methods run: r²SCAN) used 16 vCPU-minutes.", "Of these, the runs added for the analysis of the Fermi level (methods run: r²SCAN) used 15 vCPU-minutes.", "A calculation may also rest on runs that weren't added for it."]}}